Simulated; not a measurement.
{"reaction": "AlH(CH3)2 + SiHCl → AlH(SiHClCH3)(CH3)", "what": "Insertion in the gas: SiHCl inserts into the Al–CH3 bond.", "about": "One reaction of two uncharged molecules in the gas. The first is a precursor for atomic layer or chemical vapour deposition, a fragment of one or the product of its earlier exchanges, and the other a co-reactant, etchant, by-product or radical that it may meet. Such reactions run where doses overlap, and are only analogues of those on a surface. The reaction was listed by rule, so the same pair may react faster in another way, and its molecules may never have been made. Each is taken as a monomer, though some, such as BH3 and many of Al's, dimerise. Formulas show which atoms are joined, and no multiple bonds.", "method": {"program": "PySCF 2.15.1, in Gaussian basis sets with density fitting. Elements beyond Kr have scalar-relativistic core potentials, and lighter ones no relativity.", "search": "The learned potential OrbMol-v2 searched each molecule's shapes, conformers and spins. It sought the path from random guesses with the bonds half made, and by drawing the free molecules together, and followed each saddle down on both sides. Isomers of one complex are taken to interconvert freely.", "structures": "The lowest few forms of each molecule and the lowest path's saddles were relaxed in ωB97X-D3(BJ), in def2-TZVP with def2-SVP on C and H. So were that path's intermediates, and the reactants' complex and the deepest one where the potential binds them by over 34 kJ/mol, in one whole spin. That functional also gave the harmonic vibrations (by finite differences), the dipoles, the Mayer bond orders and the Hirshfeld charges, whose free atoms are spherical, spin-restricted Hartree–Fock ones.", "energies": "Single points on those structures in def2-TZVPD, with no counterpoise correction. ωB97M-V is the main method, and each molecule has the spin that is lowest in it. Open shells are unrestricted, and so is a singlet saddle, pair's complex or molecule with a partly filled d shell, where ωB97X-D3(BJ) finds that lower. Those states were tested for stability only in that functional, from which the others start. The d⁰ molecules of Cr, Ru and Os were tested too, unless a doubt says otherwise, but are taken as open shells only where all four functionals prefer that by 8 kJ/mol or more, since exact exchange favours it. Other singlet molecules are restricted and untested. r²SCAN has no exact exchange, and usually puts barriers too low. Spin–orbit coupling is left out, but for the levels of free O, OH and halogen atoms, which are from separate first-order PBE0 runs in our DFT code.", "CCSD(T)": "On restricted Hartree–Fock orbitals with a frozen core, in def2-TZVPP, plus MP2's change on going to def2-QZVPP. It isn't extrapolated to a complete basis. Transition metals' outer s and p shells, and the d shells of Ga to Br and In to I, are correlated in these valence bases with no counterpoise correction, which overbinds their saddles and complexes (by up to 26 kJ/mol, or 39%, in a few tests in MP2).", "thermal_terms": "Ideal gases at 1 bar, of rigid rotors with unscaled harmonic vibrations, each in one conformer. The entropy of modes under about 100 cm⁻¹ is damped by Grimme's formula. All the methods share these terms.", "rates": "Transition-state theory from the free reactants over each saddle, with Eckart's tunnelling. That is in series with their meeting, as hard spheres 5 Å across, and with the products' parting, by detailed balance with such a meeting (or for a single product, with its falling apart at kT/h). They're forward rates, in the limit of high pressure, with any complex in a steady state. An error of 10 kJ/mol changes one eightfold at 300 °C. The shared entropies' error can be tenfold too, and isn't in the spread."}, "known_errors": ["Against measurements on small molecules, ωB97M-V missed three of our five marks. Its reaction enthalpies are off by 7 kJ/mol on average (8%) in 27 cases with no transition metal, which passed, and by 20 (24%) in 14 with one, which missed. Its 16 rates of abstraction are off threefold on average, which passed. Its 12 other rates are off twentyfold, and their changes between like cases by 106%, which missed. The worst are its only two of transition metals: Ti(NMe2)4 with NH3 is ten million times too slow, for no known reason, and Fe(CO)4 with H2, which changes spin, 20,000 times too fast. Its 20 activation energies are off by 7 kJ/mol (42%), which missed. In that order CCSD(T), which lacks that Ti case, is off by 6%, 16%, elevenfold, eightfold and 21%. Four more cases have no calculated rate. Nearly all the rates are of silanes and germanes, and none is of Mo, W, Ru, Rh or Ir, nor of an exchange between centres, a silylation, an addition to an oxo or a transfer of O.", "In 47 random cases with a rate, most of them small, a separate search from other random starts gave one over ten times higher in 1 (2%), by 300,000 times, and over ten times lower in 2.", "DFT refines only the potential's lowest saddle for a stage, unless that fails. "], "molecules": {"AlH(CH3)2": {"spin": "singlet", "reacting_bonds": ["Al–C 1.95 Å, order 1.06"], "charges_e": ["Al +0.55"], "dipole_D": 0.75, "symmetry_number": 2}, "SiHCl": {"spin": "singlet", "dipole_D": 1.05, "symmetry_number": 1}, "AlH(SiHClCH3)(CH3)": {"spin": "singlet", "reacting_bonds": ["Al–Si 2.39 Å, order 0.80", "Si–C 1.87 Å, order 1.14"], "charges_e": ["Al +0.35", "Si +0.20"], "dipole_D": 2.31, "symmetry_number": 1}}, "the_parted_bond_in_the_product": "Al–C 3.80 Å, order 0.00", "reaction_enthalpy_at_298_K_kJ_mol": {"ωB97M-V": -179.8, "PW6B95-D3(BJ)": -194.7, "PBE0-D3(BJ)": -207.6, "r²SCAN-D4": -209.0, "CCSD(T)": -184.8, "range": "29.2 kJ/mol, 15% of their mean size", "signs": "agree"}, "of_which_zero_point_kJ_mol": 14.9, "reaction_entropy_at_298_K_J_mol_K": -170.9, "ωB97M-V_reaction_free_energy_at_1_bar_kJ_mol": {"100 °C": -116.0, "200 °C": -99.1, "300 °C": -82.4, "400 °C": -65.9}, "paths": [{"whole_spin": "singlet", "tries": 64, "path": "The lowest found. A lower one may exist.", "stages": [{"no_barrier": "On the potential the free reactants can fall together into the product with no barrier. ωB97X-D3(BJ) single points at 19 places on that approach, from +1 to -223 kJ/mol over those molecules in their lowest spins, show none over 4 kJ/mol, though one between two of them wouldn't show, and that functional and basis tend to bind more than ωB97M-V does."}], "lowest_complexes_found": [{"what": "the reactants' complex", "enthalpy_over_the_free_reactants_at_298_K_kJ_mol": {"ωB97M-V": -159.4, "PW6B95-D3(BJ)": -170.5, "PBE0-D3(BJ)": -175.0, "r²SCAN-D4": -176.7, "range": "17.3 kJ/mol, 10% of their mean size", "signs": "agree"}, "entropy_at_298_K_J_mol_K": -168.0, "parting": ["Al–C 1.94 Å, order 1.11"], "forming": ["Al–Si 2.83 Å, order 0.24", "Si–C 3.97 Å, order 0.00"], "other_bonds_between_the_two": ["Al–Cl 2.27 Å, order 0.65", "H–Si 1.63 Å, order 0.60"], "charge_on_the_first_reactants_atoms_e": 0.04}]}], "rates": {"no_saddle": "The methods enter only by the reaction's free energy, so their agreement says nothing of the rate's error.", "°C": [100, 200, 300, 400], "log10_rate_constant_cm3_per_molecule_and_s": {"hard spheres": [-9.4, -9.3, -9.3, -9.3]}, "ωB97M-V_log10_chance_per_collision": [0.0, 0.0, 0.0, 0.0], "ωB97M-V_limited_at_300_°C_by": "the reactants' meeting, so this is only a ceiling, and the need to line up can make the real rate far lower"}, "doubts": ["A single product has to lose its energy in collisions, so at a reactor's low pressure the rate can be far lower, or the product may fall apart in another way."], "notes_on_the_results": {"doubts": ["In the product an atom bridges the metal and a Si (Si–Cl 2.21 Å, order 0.79), which its formula doesn't show."]}, "run_times": ["search over shapes, conformers and spins, with the learned potential OrbMol-v2, 3 runs (3 to 13 atoms): 14 to 29 s each on 4 vCPUs (AMD EPYC).", "ωB97X-D3(BJ) relaxations and vibrations, and single points in four functionals, in PySCF, 2 runs (3 to 10 atoms): 33 to 106 s each on 4 vCPUs (AMD EPYC).", "ωB97X-D3(BJ) relaxations and vibrations, and single points in four functionals, in PySCF (13 atoms): 343 s on 8 vCPUs (AMD EPYC).", "search for a reaction's path, with the learned potential OrbMol-v2 (13 atoms): 303 s on 16 vCPUs (AMD EPYC).", "ωB97X-D3(BJ) single points along a path, in PySCF (13 atoms): 110 s on 8 vCPUs (AMD EPYC).", "ωB97X-D3(BJ) relaxation of a complex, its vibrations, and single points in four functionals, in PySCF (13 atoms): 337 s on 8 vCPUs (AMD EPYC).", "CCSD(T) in a triple-zeta basis, and MP2 in that and a quadruple-zeta one, in PySCF, 2 runs (3 to 10 atoms): 40 to 158 s each on 4 vCPUs (AMD EPYC).", "CCSD(T) in a triple-zeta basis, and MP2 in that and a quadruple-zeta one, in PySCF (13 atoms): 1,102 s on 8 vCPUs (AMD EPYC)."]}